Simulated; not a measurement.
{"material": "P3₁21 Te(10-10) on I4/mmm Sr₄P₂O(101)", "family": "junctions of semiconductors and insulators", "design": {"substrate": "Sr4P2O", "film": "Te", "fit": 1}, "method": "One abrupt interface between two stoichiometric slabs in vacuum, at 0 K, with the film strained to the substrate. Indices are on the axes of each space group's standard setting. Each crystal was relaxed beforehand in r²SCAN+rVV10 in VASP. The learned potential PET-MAD ranked its faces and endings, and with D3 chose the arrangement, and but for magnetic metals and some other magnets set the film's thinning and inner displacements and each slab's far face, which DFT holds as they are. r²SCAN+rVV10 in our DFT code (PAW, 480 eV, dipole correction) relaxed up to 6 Å on each side of the interface, and the same atoms of each slab alone, for up to three pairs of endings. The values are those of the pair with the highest work of separation less the cost of its two cuts, which is the potential's less what the bare slabs gain in DFT. Band edges are those of the unstrained bulk crystals in HSE06, plus any spin–orbit shift from r²SCAN in VASP, lined up by the atoms' potentials in each slab's middle, and followed to the interface along any field there.", "check_against_measurements": {"summary": "The valence offsets were compared with published measurements on 103 pairs, whatever face was measured, and the conduction offsets on 40, many of them derived from measured gaps. They were 0.91 and 0.93 eV off (root mean square). Half of the valence offsets were within 0.38 eV, but 19 missed by over 1 eV, and the worst by 3.9 eV. Sorted afterwards, those with a face that is said to be made neutral by a partly filled plane, or with a warning of a field, did no better than predicting no change, and those with a gap of over 6 eV were about 1.2 eV off. The work and the dipole are unchecked. About a fifth of the library was added after this comparison: most of its magnets, ordered alloys and semimetals, every crystal of over 24 atoms, and those with Pr, Nd or a noble gas.", "properties": {"valence offset": {"bar": "missed, with a mean error in a change of 0.92 eV, against a bar of 0.35 and 1.76 for predicting no change", "least_change_taken_as_resolved": "0.95 eV"}, "conduction offset": {"bar": "missed, with a mean error in a change of 0.70 eV, against a bar of 0.35 and 1.42 for predicting no change", "least_change_taken_as_resolved": "0.95 eV"}}}, "known_limit": "Our DFT code often warns that a k-mesh, which is shifted off Γ, lacks the crystal's symmetry. For 107 bulk crystals with that warning, the HSE06 gaps were within 0.1 eV of VASP's. Its effect on the slabs is untested.", "warnings": ["Nothing tests how far the two crystals would react in time, or whether this interface could be grown. Other faces, endings or oxygen contents can give very different values."], "caution": "Some of these results are doubtful; see the notes after them.", "substrate": {"formula": "Sr4P2O", "space_group": "I4/mmm", "lattice_lengths_A": [4.796, 4.796, 15.947], "face": "(101)", "cells_in_the_ending": 1, "outer_planes_before_relaxing": "Sr, P at 0.9 Å, Sr at 1.5 Å, P at 2.1 Å", "on_the_relaxed_bare_face": "each element's outermost atom lies at a depth of 0.0 Å for Sr, 0.7 Å for P and 3.1 Å for O", "hse06_gap_eV": 1.91, "r2scan_rvv10_gap_without_spin_orbit_coupling_eV": 1.52, "spin_orbit_coupling_included": true, "bare_ionisation_energy_eV": 3.08, "bare_electron_affinity_eV": 1.17}, "film": {"formula": "Te", "space_group": "P3_121", "lattice_lengths_A": [4.467, 4.467, 5.95], "face": "(10-10)", "cells_in_the_ending": 1, "outer_planes_before_relaxing": "Te, Te at 1.0 Å, Te at 2.1 Å", "note": "The lattice lengths are the unstrained crystal's, and the bare levels the strained film's.", "hse06_gap_eV": 0.41, "r2scan_rvv10_gap_without_spin_orbit_coupling_eV": 0.34, "spin_orbit_coupling_included": true, "bare_ionisation_energy_eV": 4.6, "bare_electron_affinity_eV": 4.19}, "fit": "6 cells of Te(10-10) on 4 of Sr₄P₂O(101), with [2-42-3] along [13-1], in 159.7 Å² and 248 atoms; the film is strained by +3.5% and −3.2% in the plane and +0.6% along its normal", "values": {"valence_offset_eV": 0.49, "conduction_offset_eV": -1.0, "work_of_separation_J_per_m2": 0.95, "shortest_distance_across_A": 2.48, "interface_dipole_eV": 2.01, "alignment": "straddling (type I), with the lower conduction edge in Te and the higher valence edge in Te"}, "standard_errors": {}, "definitions": {"valence_offset_eV": "The film's valence edge less the substrate's.", "conduction_offset_eV": "The film's conduction edge less the substrate's.", "work_of_separation_J_per_m2": "The energy to part the interface into two relaxed slabs, with the film still strained.", "shortest_distance_across_A": "The shortest distance between an atom of the substrate and one of the film.", "interface_dipole_eV": "How far joining raises the film's levels against the substrate's, from where a common vacuum level puts them."}, "search": ["the learned potential PET-MAD, with D3's dispersion, relaxed 32 placings of 2 pairs of endings, and has a work of separation of 1.09 J/m² for this one", "Sr₄P₂O ends, before relaxing and in one cell of its face, in Sr, P at 0.9 Å, Sr at 1.5 Å, P at 2.1 Å", "Te ends, before relaxing and in one cell of its face, in Te, Te at 1.0 Å, Te at 2.1 Å", "Te is chiral, and the search may have laid it in either hand"], "other_endings": ["in the same DFT with Sr₄P₂O ending in SrO, Sr at 0.8 Å, P at 1.7 Å, Sr at 2.3 Å, which ranks 0.46 J/m² behind: valence offset +0.30 eV, conduction offset −1.19 eV, dipole +2.14 eV and work of separation 0.49 J/m², with a bare ionisation energy of 2.77 eV for Sr₄P₂O and Te–O nearest across (its joined cell's furthest atom, of Sr, moved 1.86 Å; less sure, for a field in a slab, a rearranged joined cell and the start of a reaction or of mixing)"], "bonding": "shortest distance across 2.48 Å (Te–P, the film's atom first); contacts within 1.17 times their covalent radii and 0.7 Å of both atoms' shortest: Te–P 2.5 per nm² at 2.48–2.54 Å, Te–Sr 10.6 per nm² at 3.18–3.75 Å", "structure": {"cell_A": [[-7.194, 8.326, 0.0], [-11.99, -8.326, 0.0], [0.0, 0.0, 60.48]], "symbols": "Sr O Sr P Sr P Sr Sr O Sr P Sr P Sr Sr O Sr P Sr P Sr Sr O Sr P Sr P Sr Sr O Sr P Sr P Sr Sr O Sr P Sr P Sr Sr O Sr P Sr P Sr Sr O Sr P Sr P Sr Sr O Sr P Sr P Sr Sr O Sr P Sr P Sr Sr O Sr P Sr P Sr Sr O Sr P Sr P Sr Sr O Sr P Sr P Sr Sr O Sr P Sr P Sr Sr O Sr P Sr P Sr Sr O Sr P Sr P Sr Sr O Sr P Sr P Sr Sr O Sr P Sr P Sr Sr O Sr P Sr P Sr Sr O Sr P Sr P Sr Te Te Te Te Te Te Te Te Te Te Te Te Te Te Te Te Te Te Te Te Te Te Te Te Te Te Te Te Te Te Te Te Te Te Te Te Te Te Te Te Te Te Te Te Te Te Te Te Te Te Te Te Te Te Te Te Te Te Te Te Te Te Te Te Te Te Te Te Te Te Te Te Te Te Te Te Te Te Te Te Te Te Te Te Te Te Te Te Te Te Te Te Te Te Te Te Te Te Te Te Te Te Te Te Te Te Te Te", "substrate_atoms": 140, "positions_from_the_learned_potential_A": [[-4.8, -1.62, 7.64], [-7.2, -1.02, 7.79], [-12.0, 1.1, 8.92], [-11.99, 4.09, 9.54], [-7.19, -2.36, 9.83], [-4.8, -0.03, 10.55], [-14.39, 2.88, 11.54], [-4.8, -2.73, 12.26], [-7.19, -2.72, 12.26], [-7.19, -0.13, 13.05], [-11.99, 2.77, 13.92], [-7.19, -3.49, 14.54], [-4.8, -1.43, 15.16], [-14.39, 1.47, 16.03], [-11.99, 4.14, 16.84], [-7.19, -4.18, 16.84], [-7.19, -1.51, 17.64], [-11.99, 1.39, 18.51], [-7.19, -4.87, 19.13], [-4.8, -2.81, 19.75], [-14.39, 0.09, 20.63], [-11.99, 2.76, 21.43], [-14.39, 2.76, 21.43], [-7.19, -2.89, 22.23], [-11.99, 0.01, 23.1], [-14.39, 2.07, 23.73], [-12.01, 4.22, 24.22], [-4.87, -1.18, 25.39], [-12.01, 1.37, 25.92], [-14.42, 1.41, 26.08], [-7.31, -4.13, 26.56], [-7.42, -1.26, 27.61], [-14.16, 1.14, 28.62], [-12.03, 3.22, 28.19], [-5.35, -2.49, 29.49], [-7.2, 6.71, 7.64], [-2.4, -1.02, 7.79], [-7.2, 1.1, 8.92], [-7.19, 4.09, 9.54], [-9.59, 5.97, 9.83], [-7.2, 8.3, 10.55], [-9.59, 2.88, 11.54], [-7.19, 5.6, 12.26], [-9.59, 5.61, 12.26], [-2.4, -0.13, 13.05], [-7.19, 2.77, 13.92], [-9.59, 4.83, 14.54], [-7.19, 6.9, 15.16], [-9.59, 1.47, 16.03], [-7.19, 4.14, 16.84], [-9.59, 4.14, 16.84], [-2.4, -1.51, 17.64], [-7.19, 1.39, 18.51], [-9.59, 3.45, 19.13], [-7.19, 5.52, 19.75], [-9.59, 0.09, 20.63], [-7.19, 2.76, 21.43], [-9.59, 2.76, 21.43], [-9.59, 5.44, 22.23], [-7.19, 0.01, 23.1], [-9.59, 2.07, 23.73], [-7.22, 4.19, 24.27], [-7.19, 7.16, 25.22], [-7.18, 1.35, 26.12], [-9.59, 1.48, 26.08], [-9.67, 4.17, 26.52], [-2.71, -1.38, 27.63], [-9.67, 1.15, 28.61], [-7.14, 3.16, 28.55], [-7.56, 6.04, 29.3], [-14.39, -1.62, 7.64], [-16.79, -1.02, 7.79], [-2.4, 1.1, 8.92], [-14.39, -4.23, 9.54], [-16.79, -2.36, 9.83], [-14.39, -0.03, 10.55], [-4.8, 2.88, 11.54], [-14.39, -2.73, 12.26], [-16.79, -2.72, 12.26], [-16.79, -0.13, 13.05], [-2.4, 2.77, 13.92], [-4.8, 4.83, 14.54], [-14.39, -1.43, 15.16], [-4.8, 1.47, 16.03], [-14.39, -4.18, 16.84], [-4.8, 4.14, 16.84], [-16.79, -1.51, 17.64], [-2.4, 1.39, 18.51], [-4.8, 3.45, 19.13], [-14.39, -2.81, 19.75], [-4.8, 0.09, 20.63], [-2.4, 2.76, 21.43], [-4.8, 2.76, 21.43], [-4.8, 5.44, 22.23], [-2.4, 0.01, 23.1], [-4.8, 2.07, 23.73], [-14.39, -4.08, 24.18], [-14.4, -1.18, 25.29], [-2.3, 1.25, 26.11], [-4.76, 1.4, 26.08], [-4.69, 3.99, 26.56], [-16.84, -1.5, 27.29], [-4.38, 1.08, 28.72], [-14.35, -5.11, 28.3], [-14.44, -2.53, 29.49], [-9.6, -1.62, 7.64], [-12.0, -1.02, 7.79], [-16.79, 1.1, 8.92], [-9.59, -4.23, 9.54], [-11.99, -2.36, 9.83], [-9.6, -0.03, 10.55], [-11.99, -5.45, 11.54], [-9.59, -2.73, 12.26], [-11.99, -2.72, 12.26], [-11.99, -0.13, 13.05], [-9.59, -5.56, 13.92], [-11.99, -3.49, 14.54], [-9.59, -1.43, 15.16], [-11.99, -6.86, 16.03], [-9.59, -4.18, 16.84], [-11.99, -4.18, 16.84], [-11.99, -1.51, 17.64], [-16.79, 1.39, 18.51], [-11.99, -4.87, 19.13], [-9.59, -2.81, 19.75], [-11.99, -8.24, 20.63], [-9.59, -5.56, 21.43], [-11.99, -5.56, 21.43], [-11.99, -2.89, 22.23], [-16.79, 0.01, 23.1], [-11.99, -6.25, 23.73], [-9.6, -4.1, 24.24], [-9.62, -1.19, 25.37], [-16.85, 1.32, 26.23], [-11.96, -7.0, 25.92], [-12.08, -4.13, 26.55], [-12.1, -1.19, 27.6], [-12.07, -6.36, 29.66], [-9.6, -4.99, 28.39], [-9.93, -2.25, 29.5], [-14.16, -0.49, 52.84], [-11.96, 0.88, 51.92], [-13.09, 3.23, 50.78], [-11.87, -1.15, 48.9], [-13.97, 1.54, 47.86], [-10.76, 2.53, 46.84], [-14.03, -0.48, 45.04], [-11.77, 0.85, 43.97], [-12.96, 3.22, 42.95], [-11.83, -1.17, 41.15], [-13.97, 1.54, 40.08], [-10.76, 2.53, 39.06], [-14.03, -0.48, 37.26], [-11.77, 0.85, 36.19], [-13.03, 3.46, 34.93], [-11.78, -0.95, 33.25], [-13.74, 1.05, 32.08], [-11.38, 3.05, 30.64], [-8.17, 3.67, 52.84], [-5.96, 5.05, 51.92], [-7.09, 7.39, 50.78], [-5.87, 3.02, 48.9], [-7.98, 5.71, 47.86], [-16.76, -1.63, 46.84], [-8.04, 3.69, 45.04], [-5.78, 5.01, 43.97], [-6.97, 7.39, 42.95], [-5.84, 2.99, 41.15], [-7.98, 5.71, 40.08], [-16.76, -1.63, 39.06], [-8.04, 3.69, 37.26], [-5.78, 5.01, 36.19], [-6.96, 7.37, 35.12], [-5.93, 3.22, 32.99], [-7.81, 5.34, 32.54], [-16.93, -0.47, 29.61], [-11.37, -7.43, 52.84], [-9.16, -6.05, 51.92], [-10.29, -3.71, 50.78], [-16.27, 0.24, 48.9], [-11.18, -5.4, 47.86], [-7.97, -4.41, 46.84], [-11.23, -7.42, 45.04], [-8.98, -6.09, 43.97], [-10.16, -3.71, 42.95], [-16.23, 0.22, 41.15], [-11.18, -5.4, 40.08], [-7.97, -4.41, 39.06], [-11.23, -7.42, 37.26], [-8.98, -6.09, 36.19], [-10.14, -3.72, 35.22], [-16.14, -0.21, 33.1], [-10.58, -6.12, 32.58], [-8.25, -4.77, 30.52], [-5.37, -3.27, 52.84], [-3.16, -1.89, 51.92], [-4.29, 0.45, 50.78], [-10.27, 4.4, 48.9], [-5.18, -1.23, 47.86], [-1.97, -0.25, 46.84], [-5.24, -3.25, 45.04], [-2.98, -1.93, 43.97], [-4.17, 0.45, 42.95], [-10.24, 4.38, 41.15], [-5.18, -1.23, 40.08], [-1.97, -0.25, 39.06], [-5.24, -3.25, 37.26], [-2.98, -1.93, 36.19], [-4.19, 0.43, 35.14], [-10.15, 4.11, 33.51], [-5.09, -1.27, 32.5], [-2.12, -0.13, 31.19], [-3.77, 2.29, 52.84], [-13.55, -4.67, 51.92], [-14.69, -2.32, 50.78], [-1.48, 1.63, 48.9], [-15.57, -4.01, 47.86], [-12.36, -3.02, 46.84], [-3.64, 2.3, 45.04], [-13.37, -4.7, 43.97], [-14.56, -2.33, 42.95], [-1.44, 1.6, 41.15], [-15.57, -4.01, 40.08], [-12.36, -3.02, 39.06], [-3.64, 2.3, 37.26], [-13.37, -4.7, 36.19], [-14.62, -2.32, 35.13], [-1.21, 1.37, 33.43], [-15.45, -4.09, 32.34], [-12.21, -3.38, 31.76], [-9.77, -1.88, 52.84], [-7.56, -0.5, 51.92], [-8.69, 1.84, 50.78], [-7.47, -2.54, 48.9], [-9.58, 0.15, 47.86], [-6.37, 1.14, 46.84], [-9.64, -1.87, 45.04], [-7.38, -0.54, 43.97], [-8.56, 1.84, 42.95], [-7.44, -2.56, 41.15], [-9.58, 0.15, 40.08], [-6.37, 1.14, 39.06], [-9.64, -1.87, 37.26], [-7.38, -0.54, 36.19], [-8.67, 1.88, 35.12], [-7.21, -2.8, 33.34], [-9.46, -0.03, 32.04], [-6.9, 1.74, 30.59]], "relaxed_positions_A": [[-4.8, -1.62, 7.64], [-7.2, -1.02, 7.79], [-12.0, 1.1, 8.92], [-11.99, 4.09, 9.54], [-7.19, -2.36, 9.83], [-4.8, -0.03, 10.55], [-14.39, 2.88, 11.54], [-4.8, -2.73, 12.26], [-7.19, -2.72, 12.26], [-7.19, -0.13, 13.05], [-11.99, 2.77, 13.92], [-7.19, -3.49, 14.54], [-4.8, -1.43, 15.16], [-14.39, 1.47, 16.03], [-11.99, 4.14, 16.84], [-7.19, -4.18, 16.84], [-7.19, -1.51, 17.64], [-11.99, 1.39, 18.51], [-7.19, -4.87, 19.13], [-4.8, -2.81, 19.75], [-14.39, 0.09, 20.63], [-11.99, 2.76, 21.43], [-14.39, 2.76, 21.43], [-7.19, -2.89, 22.23], [-11.99, 0.01, 23.1], [-14.39, 2.07, 23.73], [-12.01, 4.19, 24.27], [-4.88, -1.19, 25.35], [-11.99, 1.36, 25.89], [-14.39, 1.43, 26.11], [-7.29, -4.12, 26.54], [-7.42, -1.24, 27.65], [-14.1, 1.07, 28.56], [-11.99, 3.26, 28.25], [-5.4, -2.46, 29.65], [-7.2, 6.71, 7.64], [-2.4, -1.02, 7.79], [-7.2, 1.1, 8.92], [-7.19, 4.09, 9.54], [-9.59, 5.97, 9.83], [-7.2, 8.3, 10.55], [-9.59, 2.88, 11.54], [-7.19, 5.6, 12.26], [-9.59, 5.61, 12.26], [-2.4, -0.13, 13.05], [-7.19, 2.77, 13.92], [-9.59, 4.83, 14.54], [-7.19, 6.9, 15.16], [-9.59, 1.47, 16.03], [-7.19, 4.14, 16.84], [-9.59, 4.14, 16.84], [-2.4, -1.51, 17.64], [-7.19, 1.39, 18.51], [-9.59, 3.45, 19.13], [-7.19, 5.52, 19.75], [-9.59, 0.09, 20.63], [-7.19, 2.76, 21.43], [-9.59, 2.76, 21.43], [-9.59, 5.44, 22.23], [-7.19, 0.01, 23.1], [-9.59, 2.07, 23.73], [-7.2, 4.17, 24.31], [-7.11, 7.17, 25.08], [-7.18, 1.35, 26.07], [-9.59, 1.52, 26.1], [-9.66, 4.2, 26.48], [-2.8, -1.4, 27.74], [-9.65, 1.14, 28.54], [-7.1, 3.1, 28.56], [-7.5, 6.03, 29.14], [-14.39, -1.62, 7.64], [-16.79, -1.02, 7.79], [-2.4, 1.1, 8.92], [-14.39, -4.23, 9.54], [-16.79, -2.36, 9.83], [-14.39, -0.03, 10.55], [-4.8, 2.88, 11.54], [-14.39, -2.73, 12.26], [-16.79, -2.72, 12.26], [-16.79, -0.13, 13.05], [-2.4, 2.77, 13.92], [-4.8, 4.83, 14.54], [-14.39, -1.43, 15.16], [-4.8, 1.47, 16.03], [-14.39, -4.18, 16.84], [-4.8, 4.14, 16.84], [-16.79, -1.51, 17.64], [-2.4, 1.39, 18.51], [-4.8, 3.45, 19.13], [-14.39, -2.81, 19.75], [-4.8, 0.09, 20.63], [-2.4, 2.76, 21.43], [-4.8, 2.76, 21.43], [-4.8, 5.44, 22.23], [-2.4, 0.01, 23.1], [-4.8, 2.07, 23.73], [-14.38, -4.11, 24.22], [-14.37, -1.18, 25.22], [-2.29, 1.18, 26.14], [-4.76, 1.39, 26.1], [-4.65, 3.96, 26.54], [-16.84, -1.53, 27.24], [-4.49, 1.07, 28.65], [-14.35, -5.17, 28.35], [-14.43, -2.54, 29.45], [-9.6, -1.62, 7.64], [-12.0, -1.02, 7.79], [-16.79, 1.1, 8.92], [-9.59, -4.23, 9.54], [-11.99, -2.36, 9.83], [-9.6, -0.03, 10.55], [-11.99, -5.45, 11.54], [-9.59, -2.73, 12.26], [-11.99, -2.72, 12.26], [-11.99, -0.13, 13.05], [-9.59, -5.56, 13.92], [-11.99, -3.49, 14.54], [-9.59, -1.43, 15.16], [-11.99, -6.86, 16.03], [-9.59, -4.18, 16.84], [-11.99, -4.18, 16.84], [-11.99, -1.51, 17.64], [-16.79, 1.39, 18.51], [-11.99, -4.87, 19.13], [-9.59, -2.81, 19.75], [-11.99, -8.24, 20.63], [-9.59, -5.56, 21.43], [-11.99, -5.56, 21.43], [-11.99, -2.89, 22.23], [-16.79, 0.01, 23.1], [-11.99, -6.25, 23.73], [-9.6, -4.13, 24.31], [-9.62, -1.21, 25.32], [-16.83, 1.32, 26.25], [-11.95, -6.96, 25.95], [-12.1, -4.18, 26.54], [-12.05, -1.2, 27.6], [-12.06, -6.44, 29.67], [-9.49, -5.06, 28.53], [-9.84, -2.24, 29.5], [-14.18, -0.48, 52.89], [-11.97, 0.9, 51.97], [-13.11, 3.24, 50.83], [-11.89, -1.13, 48.94], [-13.99, 1.56, 47.9], [-10.78, 2.54, 46.88], [-14.05, -0.46, 45.08], [-11.79, 0.86, 44.01], [-12.98, 3.24, 42.99], [-11.85, -1.16, 41.19], [-13.99, 1.56, 40.12], [-10.78, 2.54, 39.1], [-14.05, -0.46, 37.3], [-11.79, 0.86, 36.23], [-12.82, 3.26, 35.12], [-11.94, -1.12, 33.42], [-14.06, 0.97, 31.99], [-11.61, 2.8, 30.66], [-8.19, 3.69, 52.89], [-5.98, 5.06, 51.97], [-7.11, 7.41, 50.83], [-5.89, 3.03, 48.94], [-8.0, 5.72, 47.9], [-16.78, -1.62, 46.88], [-8.06, 3.7, 45.08], [-5.8, 5.02, 44.01], [-6.98, 7.4, 42.99], [-5.86, 3.01, 41.19], [-8.0, 5.72, 40.12], [-16.78, -1.62, 39.1], [-8.06, 3.7, 37.3], [-5.8, 5.02, 36.23], [-7.05, 7.41, 35.2], [-6.0, 3.34, 33.04], [-7.83, 5.58, 32.4], [-16.9, -0.48, 29.55], [-11.39, -7.42, 52.89], [-9.18, -6.04, 51.97], [-10.31, -3.7, 50.83], [-16.28, 0.25, 48.94], [-11.19, -5.38, 47.9], [-7.98, -4.4, 46.88], [-11.25, -7.4, 45.08], [-9.0, -6.08, 44.01], [-10.18, -3.7, 42.99], [-16.25, 0.23, 41.19], [-11.19, -5.38, 40.12], [-7.98, -4.4, 39.1], [-11.25, -7.4, 37.3], [-9.0, -6.08, 36.23], [-10.1, -3.71, 35.24], [-16.43, -0.27, 33.14], [-10.74, -6.13, 32.71], [-8.25, -4.98, 30.68], [-5.39, -3.25, 52.89], [-3.18, -1.88, 51.97], [-4.31, 0.47, 50.83], [-10.29, 4.42, 48.94], [-5.2, -1.22, 47.9], [-1.99, -0.23, 46.88], [-5.26, -3.24, 45.08], [-3.0, -1.91, 44.01], [-4.19, 0.46, 42.99], [-10.25, 4.39, 41.19], [-5.2, -1.22, 40.12], [-1.99, -0.23, 39.1], [-5.26, -3.24, 37.3], [-3.0, -1.91, 36.23], [-4.23, 0.41, 35.23], [-10.13, 4.29, 33.38], [-5.16, -2.12, 32.97], [-2.17, -0.18, 31.18], [-3.79, 2.3, 52.89], [-13.57, -4.65, 51.97], [-14.7, -2.31, 50.83], [-1.5, 1.64, 48.94], [-15.59, -4.0, 47.9], [-12.38, -3.01, 46.88], [-3.66, 2.31, 45.08], [-13.39, -4.69, 44.01], [-14.58, -2.31, 42.99], [-1.46, 1.62, 41.19], [-15.59, -4.0, 40.12], [-12.38, -3.01, 39.1], [-3.66, 2.31, 37.3], [-13.39, -4.69, 36.23], [-14.64, -2.33, 35.17], [-1.36, 1.37, 33.46], [-15.51, -4.05, 32.37], [-12.18, -3.33, 31.72], [-9.79, -1.86, 52.89], [-7.58, -0.49, 51.97], [-8.71, 1.85, 50.83], [-7.49, -2.52, 48.94], [-9.6, 0.17, 47.9], [-6.39, 1.16, 46.88], [-9.65, -1.85, 45.08], [-7.4, -0.53, 44.01], [-8.58, 1.85, 42.99], [-7.46, -2.55, 41.19], [-9.6, 0.17, 40.12], [-6.39, 1.16, 39.1], [-9.65, -1.85, 37.3], [-7.4, -0.53, 36.23], [-8.56, 1.84, 35.25], [-7.95, -1.86, 32.34], [-9.79, 0.26, 32.05], [-6.95, 1.78, 30.65]], "largest_force_eV_per_A": 0.04}, "notes_on_the_results": {"warnings": ["Alone, the slab of Sr₄P₂O carries a field, by which its bare levels were moved 0.13 eV.", "The joined cell has next to no gap in r²SCAN, so the offsets depend on how the states there are filled.", "The joined cell has rearranged, moving an atom of Sr in Sr₄P₂O by 1.8 Å and an atom of Te in Te by 2.1 Å, and another search could end elsewhere.", "The crystals have begun to react or mix, and the values include that. These atoms have lost at least half of their shortest bonds to their own crystal, and are bonded to the other: 1 Sr of Sr₄P₂O (from O to Te) and 1 Te of Te (from Te to P)."]}, "run_times": ["structure search with the learned potential PET-MAD and D3 (248 atoms): 600 s on 16 vCPUs (AMD EPYC).", "r²SCAN+rVV10 potentials and edges of a bulk crystal in our DFT code, 2 runs (3 to 7 atoms): 4 to 6 s each on 16 vCPUs (AMD EPYC).", "HSE06 band edges of a bulk crystal in our DFT code, 2 runs (3 to 7 atoms): 7 to 9 s each on 16 vCPUs (AMD EPYC).", "r²SCAN+rVV10 relaxation of a slab in our DFT code, 2 runs (248 atoms): 1,288 to 2,127 s each on 60 vCPUs (AMD EPYC, Intel Xeon).", "r²SCAN+rVV10 single point of a slab in our DFT code, 5 runs (108 to 248 atoms): 178 to 1,002 s each on 16 vCPUs (AMD EPYC, Intel Xeon).", "r²SCAN+rVV10 relaxation of a slab in our DFT code, 3 runs (108 to 140 atoms): 177 to 263 s each on 16 vCPUs (AMD EPYC).", "r²SCAN+rVV10 relaxation of a slab in our DFT code, with no result as it stopped with an error, 4 runs: 896 to 5,627 s each on 16 vCPUs (Intel Xeon)."]}